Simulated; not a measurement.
{"formula": "RaCaI4", "space_group": "P2/c", "property": "orbital make-up of the electronic states", "method": {"name": "r²SCAN+rVV10, with Löwdin's projections of the states", "program": "our DFT code", "known_error": "In our tests on 61 crystals, our DFT code and VASP agreed within 0.05 eV on a centre and 1 point on a share nine times in ten, but another choice of orbitals often changes a share by 10 to 60% of itself, and typically moves a centre by 0.1 eV, or by 0.3 for an early metal's d and 0.7 for a metal's p."}, "notes": ["Our DFT code projects the states on free atoms' orbitals, made orthogonal by Löwdin's method, and our own script averages over energy, so counts and shares are approximate.", "A shell's centre is the mean energy of the middle 80% of its filled states, over all its element's atoms, and its marks are the means around their 10% and 90% points. Its count includes its share of the bonds, so a formally empty shell has one too.", "Energies are from the valence-band top, and states are counted down to −17 eV. A shell may have gaps between its marks, so its centre is a mean and needn't be a level. Weight in a distant band can pull a mark far out, and the centre too.", "The shares of the highest filled and the lowest empty state are means over any states that are degenerate with them. Those within 0.3 eV can differ, since a flatter band nearby can outweigh that state.", "The rest of the states lies in shells that aren't named, such as most elements' outer s, or in no orbital, as between the atoms. At the lowest empty state it is so large that the named shells are a poor description. Most metals' empty p shells aren't projected on, so their neighbours' counts and shares take in part of that weight.", "The empty d shells of Ra and Ca are projected on for the shares, and not for the counts.", "The d shells of Ra and Ca are wide enough to take in part of the neighbours' states, so their weight in the filled states can be too high.", "These states are calculated without spin–orbit coupling, which would split I 5p.", "The remaining notes are on the crystal's structure and ground state.", "Nearly all the compounds of Ra from which the hull is built are copies of like elements' compounds, so a missing competing phase is likelier than usual.", "The gap of a halide in r²SCAN+rVV10 is typically 25 to 35% too narrow, by our tests.", "With spin–orbit coupling a gap in r²SCAN+rVV10 is usually too narrow, so it needn't be nearer the real one than the gap without."], "structure": {"cell": {"a": 7.978, "b": 8.297, "c": 8.328, "beta": 101.6}, "sites": [["Ra", "2e", 0, 0.2319, 0.25], ["Ca", "2f", 0.5, 0.6605, 0.25], ["I", "4g", 0.2545, 0.433, 0.9899], ["I", "4g", 0.2565, 0.0689, 0.6049]], "relaxed_in": "r²SCAN+rVV10", "starting_structure": "a guess, made by putting other elements into another crystal's structure, with its cell estimated from like compounds, by learned potentials and a fit to DFT's volumes"}, "values": {"filled_shells": {"I 5p": {"electrons_per_atom": 5.7, "centre_eV": -1.27, "lower_mark_eV": -2.3, "upper_mark_eV": -0.3}}, "shares_within_0.3_eV_of_the_valence_band_top_percent": {"I 5p": 95, "Ra 6d": 2, "Ca 3d": 1, "the rest": 1}, "shares_within_0.3_eV_of_the_conduction_band_bottom_percent": {"Ca 3d": 44, "Ra 6d": 30, "I 5p": 4, "the rest": 22}, "shares_of_the_highest_filled_state_percent": {"I 5p": 95, "Ra 6d": 2, "Ca 3d": 1, "the rest": 1}, "shares_of_the_lowest_empty_state_percent": {"Ra 6d": 12, "I 5p": 1, "Ca 3d": 1, "the rest": 86}}, "ground_state": {"method": "r²SCAN+rVV10", "program": "our DFT code", "energy_above_hull_meV_per_atom": 46, "magnetic_order": "none"}, "run_times": {"this_property": ["Our DFT code, r²SCAN+rVV10 single point with density of states, 2 runs (12 atoms, 36 k-points, 7×7×7 k-mesh for the density of states): 69 s to 1.8 min each on 16 vCPUs (Intel Xeon).", "Of these, the runs added for the analysis of the shells (methods run: r²SCAN+rVV10) used 18 vCPU-minutes.", "Of these, the runs added for the analysis of the band edges (methods run: r²SCAN+rVV10) used 28 vCPU-minutes.", "A calculation may also rest on runs that weren't added for it."]}}